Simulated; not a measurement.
{"property": "ideal shear strength", "host": "ZrSi2", "host_structure": "C49", "load": "shear on (0 1 0) along [1 0 0]", "series": ["Ideal strengths of C49 ZrSi2", "The ideal strength of C49 crystals in shear on (0 1 0) along [1 0 0]"], "definition": "The crystal's (0 1 0) planes, whose normal is z, are sheared evenly towards [1 0 0], which is x, with its atoms and the other five stresses relaxed. The ideal strength is the first peak of the true stress against the engineering strain, along a path that keeps the cell's periodicity and the symmetry that the load leaves. It is an upper bound for a crystal with no defects, and real ones usually fail far below it.", "method": "r²SCAN, PBEsol and RPBE each relaxed the crystal and followed its own path, in VASP 6.6.1 (a patched build), in a cell of 6 atoms with 1,280 k-points and Methfessel–Paxton smearing of 0.2 eV. All values are from plane waves to 600 eV and the PAW datasets Zr_sv_GW and Si. Stresses were corrected for the basis's Pulay stress. An optimiser of ours relaxed whatever the load's symmetry leaves free, until what was left should change the stress by about 1% or 0.02 GPa, though a point, even the peak, can be some 6% high where the crystal is about to give way. The highest point was then nudged, within that symmetry, and relaxed again more tightly. A fall of under 2% or 0.12 GPa isn't counted as a peak. The peak is the highest calculated point, so its strain can be off by half a step, and its stress can be about 2% low. The runs had no spin, and at the highest stress a start from parallel moments found no lower state. r²SCAN's path was tested near its highest stress, and further back if it was unstable there. The test took the phonons by finite displacements (Phonopy), at the 4 wavevectors of a supercell of 24 atoms with 108 k-points, and long waves in every direction from the elastic constants under that stress. It misses instabilities at other wavevectors, and any that has healed by that strain. Wavevectors are in the conventional cell's reciprocal vectors. There is no spin–orbit coupling, zero-point motion or temperature.", "known_errors": "On the cases calculated so far, the main method missed its check against published measurements, most of them taken from abstracts or at second hand: a crystal's lowest limit in shear differed from the stress at an indenter's first pop-in by 38% (1.9 GPa) at the median of 22 crystals, and was the higher in 12, and the order was right in 83% of the pairs whose measurements differ by over 30%. In a sample of cases, a finer k-mesh with less smearing moved most peaks by under 1%, but several metals' by up to 7%. Where a curve pauses, the mesh can also decide whether that pause counts as the first peak, and so change the value severalfold. Single points in a second code, our DFT code, on the same structures gave most peak stresses within 2%, and all over 1 GPa within 6%. A metal's first slope is less certain than its peak. ", "peak_stress_GPa": {"r2SCAN": 15.5, "PBEsol": 15.8, "RPBE": 13.7}, "agreement": "The methods span 2.1 GPa, or 14% of their mean size.", "strain_at_the_peak_percent": {"r2SCAN": 19.2, "PBEsol": 18.5, "RPBE": 17.5}, "how_the_path_ends": {"r2SCAN, PBEsol and RPBE": "The stress passes through a smooth peak."}, "earlier_instability": "In r²SCAN no tested phonon or long wave is clearly unstable at a strain of 17.5%, where the stress is 99% of its highest.", "peak_stress_over_modulus_under_this_load_r2SCAN": 0.133, "unstrained_crystal": {"space_group": "Cmcm (63)", "conventional_cell_to_which_the_indices_refer": {"r2SCAN": {"a_ang": 3.686, "b_ang": 14.869, "c_ang": 3.666}, "PBEsol": {"a_ang": 3.675, "b_ang": 14.573, "c_ang": 3.659}, "RPBE": {"a_ang": 3.721, "b_ang": 14.893, "c_ang": 3.695}}, "modulus_under_this_load_from_the_elastic_constants_r2SCAN_GPa": 116, "the_same_from_a_parabola_through_the_path's_first_three_points_r2SCAN_GPa": 116, "structure_r2SCAN": {"cell_ang": [[1.843, 0.0, -7.434], [1.843, 0.0, 7.434], [0.0, -3.666, 0.0]], "atoms_ang": ["Zr 1.843 -0.917 -5.859", "Zr 1.843 -2.750 5.859", "Si 1.843 -0.917 3.714", "Si 1.843 -2.750 -3.714", "Si 1.843 -0.917 -0.767", "Si 1.843 -2.750 0.767"]}}, "path_r2SCAN": {"columns": ["strain_percent", "stress_GPa", "energy_meV_per_atom", "volume_change_percent", "strain_along_z_percent", "the_Zr–Si_bond_that_stretches_most_ang"], "rows": ["0.0 | 0.0 | 0.0 | 0.0 | 0.0 | 2.823", "1.4 | 1.62 | 1.2 | 0.0 | 0.0 | 2.84", "3.5 | 4.01 | 7.4 | 0.1 | 0.2 | 2.867", "7.0 | 7.76 | 29.0 | 0.6 | 0.7 | 2.918", "10.5 | 11.0 | 63.4 | 1.3 | 1.5 | 2.973", "14.0 | 13.6 | 108.5 | 2.3 | 2.7 | 3.036", "17.5 | 15.3 | 162.0 | 3.4 | 4.4 | 3.129", "18.6 | 15.4 | 178.7 | 3.7 | 4.8 | 3.187", "19.2 | 15.5 | 190.1 | 3.9 | 5.2 | 3.223", "19.7 | 15.2 | 196.3 | 4.0 | 5.2 | 3.277", "20.1 | 14.9 | 202.8 | 4.2 | 5.2 | 3.323", "21.0 | 14.1 | 215.1 | 4.4 | 5.3 | 3.421"]}, "tests_of_stability_r2SCAN": {"columns": ["strain_percent", "lowest_phonon", "stiffness_of_the_softest_long_wave_GPa"], "rows": ["17.5 | 2.37 THz at Γ | 19.5"]}, "path_PBEsol_strain_percent_and_stress_GPa": "0.0 0.0; 1.4 1.67; 3.5 4.13; 7.0 7.98; 10.5 11.3; 14.0 13.9; 17.5 15.7; 18.5 15.8; 19.2 15.7; 20.1 15.4; 21.0 14.8", "path_RPBE_strain_percent_and_stress_GPa": "0.0 0.0; 1.4 1.47; 3.5 3.64; 7.0 7.04; 10.5 9.98; 14.0 12.3; 17.5 13.7; 19.2 13.7; 21.0 12.9", "at_the_highest_stress_r2SCAN": {"space_group": "P2_1/m (11)", "stresses_xx_yy_zz_yz_xz_xy_GPa_tension_positive": [-0.01, 0.02, 0.01, 0.0, 15.5, 0.0], "bonds_in_the_cell_with_their_lengths_unstrained_and_here_ang": ["2 Zr–Si: 2.82 to 3.22", "2 Zr–Si: 2.98 to 3.38", "4 Zr–Si: 2.72 to 2.80", "4 Zr–Si: 2.82 to 2.86", "2 Si–Si: 2.39 to 2.42", "2 Si–Si: 2.60 to 2.59", "2 Si–Si: 2.60 to 2.58", "4 Zr–Si: 2.72 to 2.68", "2 Zr–Si: 2.82 to 2.70", "2 Zr–Si: 2.98 to 2.79"], "structure": {"cell_ang": [[0.406, 0.0, -7.817], [3.269, 0.0, 7.817], [0.0, -3.634, 0.0]], "atoms_ang": ["Zr 0.701 -0.909 -6.142", "Zr 2.974 -2.726 6.142", "Si 2.556 -0.909 3.971", "Si 1.119 -2.726 -3.971", "Si 1.636 -0.909 -0.771", "Si 2.040 -2.726 0.771"]}}, "run_times": ["r²SCAN relaxation of the crystal, in VASP (6 atoms): 765 s on 32 vCPUs (AMD EPYC).", "r²SCAN relaxations along the path, in VASP, 4 runs (6 atoms): 743 to 1,359 s each on 32 vCPUs (AMD EPYC).", "r²SCAN single point at the peak, and a trial of moments, in VASP (6 atoms): 463 s on 32 vCPUs (AMD EPYC).", "r²SCAN phonons and stiffness of the unstrained crystal, in VASP (36 atoms): 3,311 s on 32 vCPUs (AMD EPYC).", "r²SCAN phonons and stiffness of the strained crystal, in VASP (24 atoms): 4,044 s on 32 vCPUs (Intel Xeon).", "PBEsol relaxation of the crystal, in VASP (6 atoms): 126 s on 32 vCPUs (AMD EPYC).", "PBEsol relaxations along the path, in VASP, 2 runs (6 atoms): 236 to 1,221 s each on 32 vCPUs (AMD EPYC).", "RPBE relaxation of the crystal, in VASP (6 atoms): 206 s on 32 vCPUs (AMD EPYC).", "RPBE relaxations along the path, in VASP, 2 runs (6 atoms): 191 to 1,324 s each on 32 vCPUs (AMD EPYC, Intel Xeon)."]}